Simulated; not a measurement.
{"formula": "RaTe2", "space_group": "C2/c", "property": "band gap", "method": {"name": "HSE06, without phonons or spin–orbit coupling, but for the values that name the coupling", "program": "dft", "known_error": "In our tests on 150 semiconductors to which it gave 1 to 4 eV, HSE06 missed the measured gap by 0.3 eV on average, and was up to about 1 eV too narrow in ionic ones."}, "notes": ["The change that spin–orbit coupling makes to the gap is from HSE06 made self-consistent with it.", "In our tests on 16 gaps under 4 eV, HSE06 with the coupling was 0.2 eV narrower than measured on average, and it can be 1 eV narrower in an ionic crystal.", "Coordinates of k are in the reciprocal axes of the conventional cell.", "The remaining notes are on the crystal's structure and ground state.", "Nearly all the compounds of Ra from which the hull is built are copies of like elements' compounds, so a missing competing phase is likelier than usual."], "values": {"band_gap_eV": 1.04, "gap_type": "indirect", "valence_top_at": "zone-boundary point k = (0.5, 0.5, −0.5)", "conduction_bottom_at": "zone-boundary point k = (1, 0, 0)", "least_direct_gap_eV": 1.11, "least_direct_gap_at": "zone-boundary point k = (0.5, 0.5, −0.5)", "band_gap_with_spin_orbit_eV": 0.89, "least_direct_gap_with_spin_orbit_eV": 0.96}, "structure": {"cell": {"a": 10.875, "b": 5.334, "c": 10.07, "beta": 117.46}, "sites": [["Ra", "4e", 0, 0.1153, 0.25], ["Te", "8f", 0.1538, 0.3851, 0.0314]], "relaxed_in": "r²SCAN+rVV10", "starting_structure": "a guess, made by putting other elements into another crystal's structure, with its cell estimated from like compounds, by learned potentials and a fit to DFT's volumes"}, "ground_state": {"method": "r²SCAN+rVV10", "program": "dft", "energy_above_hull_meV_per_atom": 31, "band_gap_eV": 0.6, "band_gap_with_spin_orbit_eV": 0.48, "magnetic_order": "none"}, "notes_on_the_results": {"notes": ["The remaining notes are on the crystal's structure and ground state.", "Another structure of this formula, one built by analogy with a form of BaTe₂, in space group I4/mcm, lies 22 meV per atom below the crystal."]}, "run_times": {"this_property": ["HSE06 single point with band energies, 2 runs (6 atoms): 17 s (15 k-points, bands at 2 k-points) and 28 s (64 k-points, bands at 4 k-points) on 16 vCPUs (Intel Xeon).", "HSE06+SOC single point with band energies (6 atoms, 15 k-points, bands at 2 k-points): 4.2 min on 32 vCPUs (Intel Xeon).", "Together these used 2.5 vCPU-hours."]}}